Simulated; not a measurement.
{"material": "amorphous Ge₂₂Sb₁₅Te₆₃", "family": "chalcogenide glasses", "design": {"Ge": 22, "As": 0, "Sb": 15, "Si": 0, "Ga": 0, "chalcogens": {"Te": 100}}, "nominal_atomic_percent": {"Ge": 22, "Sb": 15, "Te": 63.0}, "method": "One small cell of this glass, which a learned potential quenched from the melt. r²SCAN-D3 in the DFT code relaxed the atoms without spin, in a cell whose volume the potential had set, and HSE06 was run on the result. A gap lies between a cell's highest filled and lowest empty levels at Γ. The gap without tail states leaves about four orbitals per hundred atoms out of each band. The formation energy is from the elements' crystals, with no correction. The quench is many orders of magnitude faster than any real melt's, and the glass has no hydrogen or pores, so a deposited film may be denser or lighter. This composition may crystallise or unmix when it is really melted. In tests r²SCAN-D3 lowered the potential's resting cells by 20 to 75 meV/atom, so the potential's structures are approximate.", "check_against_measurements": "None of these values has been checked against measurements.", "atoms_in_the_cell": {"Ge": 18, "Sb": 12, "Te": 51}, "shows_crystalline_order": false, "formation_energy_ev_per_atom": 0.043, "r2scan_gap_ev": 0.461, "r2scan_gap_without_tail_states_ev": 0.884, "hse06_gap_ev": 0.689, "hse06_gap_without_tail_states_ev": 1.187, "relaxation": {"converged": true, "steps": 23, "energy_change_ev": -2.075, "largest_force_left_ev_per_angstrom": 0.034}, "structure_from_the_learned_potential": {"cubic_cell_side_angstrom": 13.977, "positions_angstrom": {"Ge": [[5.22, 10.539, 11.17], [1.071, 2.182, 12.764], [12.169, 5.253, 11.992], [0.957, 11.733, 9.366], [6.958, 6.695, 9.923], [4.433, 4.155, 11.249], [12.538, 0.969, 1.294], [7.694, 3.808, 3.542], [2.254, 13.898, 8.702], [12.607, 3.559, 1.722], [0.573, 7.358, 3.038], [13.082, 1.212, 5.875], [2.069, 5.358, 2.987], [4.513, 0.482, 9.631], [4.186, 9.497, 9.039], [9.642, 9.751, 12.396], [11.995, 8.064, 0.322], [4.669, 0.208, 12.109]], "Sb": [[9.03, 9.774, 2.757], [9.687, 2.692, 13.401], [5.531, 7.183, 2.662], [8.681, 13.715, 10.321], [9.258, 13.844, 5.832], [1.772, 4.015, 8.527], [5.909, 11.828, 4.195], [11.031, 10.197, 4.876], [6.307, 12.725, 8.651], [2.51, 0.18, 2.367], [6.353, 13.805, 0.286], [4.741, 3.172, 5.454]], "Te": [[12.358, 13.651, 3.69], [6.451, 5.511, 12.194], [7.483, 11.755, 12.658], [3.701, 5.581, 0.987], [4.398, 12.049, 1.567], [7.511, 1.893, 11.709], [0.284, 8.306, 13.002], [8.346, 12.527, 2.873], [0.693, 13.776, 0.139], [13.535, 11.359, 7.129], [11.36, 2.937, 11.166], [1.465, 9.201, 1.412], [7.994, 5.916, 2.079], [13.197, 12.137, 11.369], [9.74, 8.045, 8.097], [2.914, 9.874, 4.243], [9.243, 11.145, 6.854], [10.171, 6.695, 12.974], [12.063, 6.655, 2.569], [6.319, 9.03, 0.607], [7.732, 9.207, 10.246], [5.575, 2.432, 2.811], [1.797, 1.198, 6.38], [11.553, 3.421, 5.639], [13.058, 6.884, 10.17], [3.034, 12.13, 12.024], [11.068, 10.782, 10.335], [10.49, 0.053, 13.904], [0.818, 8.472, 5.407], [13.075, 5.011, 8.08], [11.28, 10.56, 0.691], [6.876, 9.143, 4.748], [9.91, 2.337, 3.547], [3.719, 2.437, 13.232], [0.909, 12.246, 3.703], [4.387, 8.505, 12.671], [1.707, 9.201, 9.691], [9.071, 5.477, 8.921], [0.171, 4.653, 13.716], [9.587, 1.594, 8.217], [2.395, 5.683, 10.768], [4.037, 11.308, 7.167], [5.075, 7.159, 8.152], [0.81, 3.071, 3.24], [10.955, 7.48, 5.614], [12.144, 13.676, 7.859], [0.805, 1.766, 10.085], [5.078, 2.966, 8.957], [7.16, 4.564, 5.956], [3.34, 5.661, 5.259], [6.467, 0.288, 6.26]]}}, "structure_relaxed_by_dft": {"cubic_cell_side_angstrom": 13.977, "positions_angstrom": {"Ge": [[4.892, 10.67, 11.473], [0.673, 2.094, 12.758], [12.286, 5.472, 11.763], [0.745, 11.786, 9.218], [6.795, 6.837, 10.249], [4.177, 4.324, 11.224], [12.731, 0.754, 1.393], [7.806, 3.831, 3.612], [2.438, 13.635, 8.716], [12.726, 3.592, 1.562], [0.494, 7.238, 3.222], [13.101, 0.998, 5.579], [2.133, 5.349, 3.091], [4.685, 0.599, 9.603], [4.137, 9.732, 9.251], [9.863, 9.658, 12.266], [12.042, 8.205, 0.507], [4.483, 0.46, 12.049]], "Sb": [[8.803, 9.836, 2.768], [9.978, 2.742, 13.427], [5.72, 7.149, 2.634], [9.033, 0.215, 10.07], [9.425, 13.778, 5.852], [1.813, 3.808, 8.408], [5.718, 12.243, 3.93], [10.712, 9.975, 5.001], [6.651, 12.916, 8.78], [2.52, 13.603, 2.271], [6.303, 0.008, 13.95], [4.916, 3.115, 5.637]], "Te": [[12.442, 13.287, 3.662], [6.186, 5.499, 12.421], [7.19, 11.904, 12.294], [3.722, 5.771, 1.096], [4.512, 11.952, 1.128], [7.774, 2.146, 11.69], [0.362, 8.592, 13.325], [8.382, 12.6, 2.784], [0.59, 13.057, 0.341], [13.525, 11.474, 6.95], [11.448, 3.124, 11.043], [1.42, 9.249, 1.834], [8.156, 5.787, 1.953], [12.978, 12.344, 11.121], [9.372, 8.141, 8.154], [2.922, 9.116, 4.894], [8.955, 11.053, 6.95], [10.306, 6.958, 12.851], [12.074, 6.468, 2.487], [6.488, 8.842, 0.49], [7.73, 9.254, 10.536], [5.694, 2.405, 2.97], [1.762, 1.11, 6.254], [11.791, 3.342, 5.06], [12.897, 6.797, 9.563], [2.868, 12.394, 11.827], [11.484, 10.16, 10.149], [10.656, 0.052, 13.821], [0.353, 8.178, 5.627], [13.048, 4.553, 7.976], [11.299, 10.568, 1.26], [6.259, 9.633, 4.698], [9.83, 2.13, 3.444], [3.399, 2.596, 13.138], [2.347, 11.918, 4.58], [4.123, 8.645, 12.925], [1.602, 9.325, 9.713], [8.897, 5.623, 9.359], [0.224, 4.811, 13.498], [9.695, 1.923, 7.904], [2.128, 5.767, 10.509], [4.125, 11.566, 7.456], [5.098, 7.436, 8.341], [1.173, 2.975, 2.639], [10.563, 7.244, 5.743], [11.968, 13.772, 7.648], [0.866, 1.639, 10.038], [5.18, 3.114, 9.075], [7.278, 4.645, 6.001], [3.254, 5.479, 5.442], [6.558, 0.237, 6.27]]}}, "run_times": ["a learned potential's quench at 0.5 K/ps in LAMMPS, 4 melts to a run, 4 runs (400 atoms): 3,928 to 3,983 s each on 4 vCPUs (Intel Xeon).", "a learned potential's quench of 6 small cells in LAMMPS (81 atoms): 154 s on 4 vCPUs (Intel Xeon).", "r²SCAN-D3 relaxation, 6 runs (79 to 81 atoms): 239 to 449 s each on 16 vCPUs (AMD EPYC, Intel Xeon).", "r²SCAN-D3 single point, 6 runs (79 to 81 atoms): 7 to 27 s each on 16 vCPUs (AMD EPYC, Intel Xeon).", "HSE06 single point, 6 runs (79 to 81 atoms): 36 to 94 s each on 16 vCPUs (AMD EPYC, Intel Xeon)."]}